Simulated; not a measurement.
{"formula": "La3SnS2", "space_group": "Immm", "property": "plasma frequency and Fermi velocity", "method": {"name": "r²SCAN+rVV10", "program": "The DFT code and BoltzTraP2 26.3.1", "known_error": "In our tests on 28 metals, its plasma frequencies missed the measured ones by 13% in the median and were mostly too high, most of all in the magnets Fe and FeSn, at 1.7 and 2.6 times the measured."}, "notes": ["BoltzTraP2 interpolated the bands from 484 irreducible k-points. The sums over the Fermi surface are at 300 K, without spin–orbit coupling. The plasma frequency is Drude's, unscreened. All electrons are taken to have one mean free path λ, which isn't calculated. Correlations that make electrons heavier are left out."], "structure": {"cell": {"a": 4.352, "b": 6.139, "c": 12.887}, "sites": [["La", "2a", 0, 0, 0], ["La", "4i", 0, 0, 0.3221], ["Sn", "2d", 0.5, 0, 0.5], ["S", "4j", 0.5, 0, 0.1635]], "relaxed_in": "r²SCAN+rVV10", "starting_structure": "a guess, made by putting other elements into a known structure and scaling its cell"}, "values": {"plasma_frequency_eV": 3.15, "rms_fermi_velocity_1e5_m_per_s": 5.33, "resistivity_times_mean_free_path_1e-16_ohm_m2": 27.4, "lowest_plasma_frequency_eV": 2.79, "highest_plasma_frequency_eV": 3.42, "resistivity_times_mean_free_path_along_best_axis_1e-16_ohm_m2": 25.2, "resistivity_times_mean_free_path_along_worst_axis_1e-16_ohm_m2": 32.4}, "ground_state": {"method": "r²SCAN+rVV10", "program": "dft", "energy_above_hull_meV_per_atom": 46, "magnetic_order": "none"}, "notes_on_the_results": {"notes": ["The plasma frequency is 3.42 eV along b, 3.20 along a and 2.79 along c, with a root mean square of 3.15. On their own k-mesh, these sums have 0.38 states per eV and atom at the Fermi level.", "The resistivity times λ is 25.2 × 10⁻¹⁶ Ω m² along a, 25.6 along b and 32.4 along c, with a harmonic mean of 27.4."]}, "run_times": {"this_property": ["r²SCAN+rVV10 single point with band energies (6 atoms, 243 k-points, bands at 77 k-points): 13 s on 4 vCPUs (AMD EPYC).", "r²SCAN+rVV10 single point with band energies, 4 runs (6 atoms, 243 k-points): from 7 s (bands at 192 k-points) to 12 s (bands at 320 k-points) on 16 vCPUs, summing to 39 s.", "BoltzTraP2, band interpolation and Boltzmann transport, 3 runs (6 atoms, 4 bands): from 4 s (192 irreducible k-points) to 5 s (484 irreducible k-points) on 4 vCPUs (AMD EPYC), summing to 14 s.", "Together these used 12 vCPU-minutes."]}}